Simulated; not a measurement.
{"property": "how strain changes a point defect's energies", "host": "hexagonal La2O3", "formula": "La2O3", "defect": "a vacancy of La paired with a vacancy of O", "symbol": "v_La–v_O", "method": "Plane-wave PAW DFT, in a supercell of 120 sites with one k-point away from Γ, Gaussian smearing of 0.01 eV and no symmetry, at 0 K and without vibrations, dispersion or spin–orbit coupling. Each charge starts from its own lowest site, structure and spin, which a search of many sites, rebonded shapes and random moves had found in r²SCAN and HSE06, without strain and with an older build. HSE06 relaxed the atoms to 0.005 eV/Å without strain, and to 0.01 at each strain of the series. DD-r²SCAN and r²SCAN each moved the atoms again, without strain. Each method has its own lattice and elastic constants, and its cutoff's middle is 510 eV in HSE06, 570 eV in DD-r²SCAN and 570 eV in r²SCAN. DD-r²SCAN is a dielectric-dependent global hybrid on r²SCAN, whose 22.5% of exact exchange is the inverse of r²SCAN's optical permittivity. Each relaxed cell was searched for lower electronic states, with an open shell's net spin held. A strained one starts from the unstrained structure and magnetic order, so another form may come lower under strain. Dipoles come from the stress less the perfect supercell's, averaged over the defect's own symmetry. Charged formation energies have Kumagai and Oba's correction, with r²SCAN's static permittivity and its slope in the strain. Their dipoles take the band edge's own slope, in place of the program's estimated offset.", "known_error": "Against measurements, and as a share of their mean size, HSE06 missed the volumes of 12 dopants in Si, Ge, GaAs and diamond by 20% on average, the pressure shifts of 16 levels in Si, Ge, GaAs and InP by 19%, and the traceless dipoles of 6 defects in Si and diamond by 26%, with every clear sign right. Most of those levels' shifts are largely the band's own. No other host was checked, and so no oxide or nitride.", "definitions": "Strain and stress are positive in tension. The conventional cell's a lies along x and its b in the plane of x and y, and tensors are listed as xx, yy, zz, yz, xz and xy. The elastic dipole is minus the formation energy's slope in the strain, with the atoms' chemical potentials fixed. The relaxation volume is that energy's slope in the pressure, where 1 Å³ is 6.24 meV/GPa. It's the crystal's change of volume at a fixed number of sites. An atom's listed neighbours are only its nearest, and may leave out bonds that are over about a tenth longer. So these volumes and the series leave out the new site that a vacancy's atom may take elsewhere, which its formation volume and enthalpy would include. A charged defect's values depend on where its electrons go, and have the Fermi level tied to the valence band's top unless they name the conduction band. Where a strain splits either edge, dipoles and slopes take its mean, while the series takes the highest valence state and the lowest conduction one. In this host two valleys of the valence band's top are nearly level, so its slope is a blend of theirs. Under biaxial strain the crystal is a film on the named plane with a free face, and under uniaxial stress a bar along the named direction with free sides, both by linear elasticity. Slopes are for the printed orientation under each equivalent plane or direction. The series takes at each sign the one that lowers the energy most, as if the defect could turn. Each charge is oriented and turned by itself, so the difference of two charges' printed slopes needn't be a level's. The values hold only for the printed form and its copies under the host's symmetry. Any form on an unlike site or along an unlike bond wasn't strained, though it can lie close in energy and have slopes of the other sign.", "notes": ["At the charge -3: In the search this pair lay above its separated parts at every Fermi level, so it isn't bound, and would last only while they can't move.", "By the search it can also take the charge -5, +1 and +2, at which it wasn't strained.", "All the methods share a supercell and k-point that needn't have the host's symmetry. Where an unpaired electron has nearly equal orbitals to choose from, that can pick one or turn the dipole."], "host_crystal": {"space_group": "P-3m1", "a_b_c_Å": {"HSE06": [3.919, 3.919, 6.139], "DD-r²SCAN": [3.923, 3.923, 6.111], "r²SCAN": [3.935, 3.935, 6.127]}, "volume_per_atom_Å3": {"HSE06": 16.33, "DD-r²SCAN": 16.29, "r²SCAN": 16.43}, "bulk_modulus_GPa": {"HSE06": 117, "DD-r²SCAN": 121, "r²SCAN": 116}, "elastic_constants_in_HSE06_GPa": {"C11": 215, "C12": 127, "C13": 83, "C14": 35, "C24": -35, "C33": 138, "C44": 63, "C56": 35, "C66": 44}, "band_gap_eV": {"HSE06": 5.28, "DD-r²SCAN": 6.05, "r²SCAN": 4.23}, "gap_under_pressure_meV_per_GPa": {"HSE06": 5.2, "DD-r²SCAN": 3.0, "r²SCAN": 1.8}, "dipole_to_add_per_unit_charge_for_the_conduction_band_in_HSE06_eV": [3.6, 3.6, -1.3, 0.0, 0.0, 0.0]}, "states": [{"charge": -1, "net_spin_μB": 0, "structure_in_HSE06": {"point_group_within_0.1_Å": "m", "in_words": "A site of La, which in the perfect crystal has 7 neighbours at a mean 2.53 Å, is empty, with 2 O at 2.51 Å, 3 O at 3.00 to 3.08 Å and 1 O at 3.31 Å from its middle. A site of O, which in the perfect crystal has 4 neighbours at a mean 2.38 Å, is empty, with 2 La at 2.51 Å and 1 La at 2.80 Å from its middle. The host's other largest moves are O by 0.86 Å, O by 0.44 Å, O by 0.38 Å and La by 0.36 Å.", "nearest_atoms_Å": ["O 2.07 2.33 -0.44", "La 2.09 -2.29 0.43", "O -2.07 2.33 -0.44", "La -2.09 -2.29 0.43", "O 0.00 -3.04 1.58", "La 0.00 -1.16 -3.13", "O 2.17 -0.25 1.88", "O -2.17 -0.25 1.88", "O 0.00 3.76 1.94", "O 0.00 1.13 -2.98"]}, "elastic_dipole_eV": {"HSE06": [6.8, 8.2, 6.5, -0.5, 0.0, 0.0], "DD-r²SCAN": [5.3, 6.5, 5.2, -0.6, 0.0, 0.0], "r²SCAN": [5.5, 6.5, 4.4, -0.5, 0.0, 0.0]}, "relaxation_volume_Å3": {"HSE06": 9.4, "DD-r²SCAN": 7.3, "r²SCAN": 6.9}, "relaxation_volume_with_the_Fermi_level_at_the_conduction_band_Å3": {"HSE06": 8.5, "DD-r²SCAN": 6.8, "r²SCAN": 6.6}, "slopes_of_the_formation_energy": {"meV_per_%_of_biaxial_strain": {"(0 0 1)": {"HSE06": -72, "DD-r²SCAN": -52, "r²SCAN": -64}}, "meV_per_%_of_strain_under_uniaxial_stress": {"[1 0 0]": {"HSE06": -5, "DD-r²SCAN": -5, "r²SCAN": -8}, "[1 1 0], [0 1 0]": {"HSE06": -16, "DD-r²SCAN": -13, "r²SCAN": -14}}}}, {"charge": -2, "net_spin_μB": 1, "structure_in_HSE06": {"point_group_within_0.04_Å": "m", "in_words": "A site of La, which in the perfect crystal has 7 neighbours at a mean 2.53 Å, is empty, with 2 O at 2.53 Å, 3 O at 3.03 to 3.08 Å and 1 O at 3.37 Å from its middle. A site of O, which in the perfect crystal has 4 neighbours at a mean 2.38 Å, is empty, with 2 La at 2.41 Å and 1 La at 2.60 Å from its middle. The host's other largest moves are O by 0.92 Å, O by 0.38 Å, O by 0.35 Å and O by 0.34 Å. The largest moments, in μB, are 0.25 on La, 0.24 on La and 0.24 on La.", "nearest_atoms_Å": ["La 2.02 -2.25 0.36", "La -2.02 -2.25 0.36", "O 2.08 2.35 -0.44", "O -2.08 2.35 -0.44", "La 0.00 -1.16 -2.93", "O 2.20 -0.24 1.91", "O -2.20 -0.24 1.91", "O 0.00 3.75 1.95", "O 0.00 1.14 -3.04", "O 0.00 3.70 -4.46"]}, "elastic_dipole_eV": {"HSE06": [7.5, 9.3, 5.6, -0.2, 0.0, 0.0], "DD-r²SCAN": [6.6, 8.0, 4.4, -0.3, 0.0, 0.0], "r²SCAN": [7.3, 8.6, 3.2, -0.3, 0.0, 0.0]}, "relaxation_volume_Å3": {"HSE06": 9.1, "DD-r²SCAN": 7.3, "r²SCAN": 6.8}, "relaxation_volume_with_the_Fermi_level_at_the_conduction_band_Å3": {"HSE06": 7.4, "DD-r²SCAN": 6.3, "r²SCAN": 6.2}, "slopes_of_the_formation_energy": {"meV_per_%_of_biaxial_strain": {"(0 0 1)": {"HSE06": -101, "DD-r²SCAN": -90, "r²SCAN": -118}}, "meV_per_%_of_strain_under_uniaxial_stress": {"[1 0 0]": {"HSE06": -4, "DD-r²SCAN": -8, "r²SCAN": -14}, "[1 1 0], [0 1 0]": {"HSE06": -24, "DD-r²SCAN": -22, "r²SCAN": -27}}}}, {"charge": -3, "net_spin_μB": 0, "structure_in_HSE06": {"point_group_within_0.1_Å": "1", "in_words": "A site of La, which in the perfect crystal has 7 neighbours at a mean 2.53 Å, is empty, with 3 O at 2.51 to 2.57 Å, 2 O at 3.05 to 3.10 Å and 1 O at 3.37 Å from its middle. A site of O, which in the perfect crystal has 6 neighbours at a mean 2.73 Å, is empty, with 5 La at 2.73 to 2.78 Å from its middle. The host's other largest moves are O by 0.92 Å, O by 0.39 Å, O by 0.35 Å and O by 0.34 Å.", "nearest_atoms_Å": ["O 3.05 1.77 -1.52", "O 0.98 -1.86 -1.57", "O -1.12 1.79 -1.58", "La 1.06 -1.65 2.21", "La -2.89 0.59 -0.85", "La -2.96 -1.72 2.30", "La -0.94 -2.81 -0.85", "La -0.95 1.79 2.23", "O 3.17 -0.76 0.89", "O 0.93 3.20 0.87", "O 0.98 0.58 -4.12", "O 0.98 3.14 -5.53"]}, "elastic_dipole_eV": {"HSE06": [16.9, 17.8, 10.8, 0.3, 1.2, -1.1], "DD-r²SCAN": [16.4, 17.3, 9.6, 0.4, 1.3, -1.0], "r²SCAN": [17.0, 17.9, 6.9, 0.4, 1.2, -1.0]}, "relaxation_volume_Å3": {"HSE06": 18.2, "DD-r²SCAN": 16.2, "r²SCAN": 14.8}, "relaxation_volume_with_the_Fermi_level_at_the_conduction_band_Å3": {"HSE06": 15.7, "DD-r²SCAN": 14.8, "r²SCAN": 13.9}, "slopes_of_the_formation_energy": {"meV_per_%_of_biaxial_strain": {"(0 0 1)": {"HSE06": -217, "DD-r²SCAN": -216, "r²SCAN": -261}}, "meV_per_%_of_strain_under_uniaxial_stress": {"[1 0 0]": {"HSE06": -26, "DD-r²SCAN": -31, "r²SCAN": -40}, "[1 1 0]": {"HSE06": -17, "DD-r²SCAN": -23, "r²SCAN": -33}, "[0 1 0]": {"HSE06": -68, "DD-r²SCAN": -70, "r²SCAN": -77}}}}], "levels": [{"transition": "(-1/-2)", "above_the_valence_band_eV": {"HSE06": 4.42, "DD-r²SCAN": 4.79, "r²SCAN": 3.62}, "growth_of_its_distance_from_the_valence_band_meV_per_GPa": {"HSE06": -2, "DD-r²SCAN": 0, "r²SCAN": -1}, "growth_of_its_distance_from_the_conduction_band_meV_per_GPa": {"HSE06": 7, "DD-r²SCAN": 3, "r²SCAN": 2}}, {"transition": "(-2/-3)", "notes": ["These charges' lowest forms are different centres, on unlike sites, along unlike axes or with their parts exchanged. So this level and its shifts hold only if the defect can move from one to the other.", "In r²SCAN it lies outside the gap."], "above_the_valence_band_eV": {"HSE06": 4.99, "DD-r²SCAN": 5.61, "r²SCAN": 4.36}, "growth_of_its_distance_from_the_valence_band_meV_per_GPa": {"HSE06": 57, "DD-r²SCAN": 56, "r²SCAN": 50}, "growth_of_its_distance_from_the_conduction_band_meV_per_GPa": {"HSE06": -52, "DD-r²SCAN": -53, "r²SCAN": -48}}], "agreement_of_the_methods": "Each of the defect's volumes and slopes has 3 methods. Of the 19 that aren't close to zero, they agree on every sign, and their range is a median 23% of the largest size. They agree on the order of the charges' volumes.", "series_in_HSE06": {"hydrostatic_pressure": {"volume_change_%": [-1.5, 0.0, 1.5], "pressure_GPa": [1.81, 0.0, -1.7], "band_gap_eV": [5.284, 5.28, 5.272], "charge_-1": {"change_in_formation_energy_meV": [86, 0, -119], "mean_distance_from_an_empty_site_of_La_to_its_neighbours_Å": [2.861, 2.903, 2.946], "mean_distance_from_an_empty_site_of_O_to_its_neighbours_Å": [2.586, 2.605, 2.623]}, "charge_-2": {"change_in_formation_energy_meV": [80, 0, -109], "mean_distance_from_an_empty_site_of_La_to_its_neighbours_Å": [2.888, 2.928, 2.969], "mean_distance_from_an_empty_site_of_O_to_its_neighbours_Å": [2.456, 2.476, 2.496]}, "charge_-3": {"change_in_formation_energy_meV": [182, 0, -213], "mean_distance_from_an_empty_site_of_La_to_its_neighbours_Å": [2.823, 2.86, 2.897], "mean_distance_from_an_empty_site_of_O_to_its_neighbours_Å": [2.733, 2.757, 2.781]}, "(-1/-2)_above_the_valence_band_eV": [4.415, 4.42, 4.431], "(-2/-3)_between_different_centres_above_the_valence_band_eV": [5.089, 4.988, 4.883]}, "biaxial_strain_on_(0 0 1)": {"strain_%": [-2.0, -1.0, 0.0, 1.0, 2.0], "stress_GPa": [-5.24, -2.52, 0.0, 2.3, 4.39], "volume_change_per_unit_strain": 0.79, "band_gap_eV": [5.377, 5.353, 5.28, 5.163, 5.05], "rise_of_the_valence_top_beyond_its_mean_slope_meV": [62, 15, 0, 29, 56], "charge_-1": {"change_in_formation_energy_meV": [-24, 31, 0, -130, -317], "mean_distance_from_an_empty_site_of_La_to_its_neighbours_Å": [2.852, 2.88, 2.903, 2.928, 2.956], "mean_distance_from_an_empty_site_of_O_to_its_neighbours_Å": [2.58, 2.593, 2.605, 2.616, 2.626]}, "charge_-2": {"change_in_formation_energy_meV": [-8, 49, 0, -180, -399], "mean_distance_from_an_empty_site_of_La_to_its_neighbours_Å": [2.891, 2.908, 2.928, 2.95, 2.974], "mean_distance_from_an_empty_site_of_O_to_its_neighbours_Å": [2.45, 2.463, 2.476, 2.489, 2.501]}, "charge_-3": {"change_in_formation_energy_meV": [182, 159, 0, -329, -684], "mean_distance_from_an_empty_site_of_La_to_its_neighbours_Å": [2.819, 2.838, 2.86, 2.883, 2.906], "mean_distance_from_an_empty_site_of_O_to_its_neighbours_Å": [2.735, 2.746, 2.757, 2.768, 2.779]}, "(-1/-2)_above_the_valence_band_eV": [4.436, 4.438, 4.42, 4.37, 4.338], "(-2/-3)_between_different_centres_above_the_valence_band_eV": [5.178, 5.098, 4.988, 4.839, 4.702]}, "uniaxial_stress_along_[1 0 0]_unless_another_is_named": {"strain_%": [-1.0, 0.0, 1.0], "stress_GPa": [-0.83, 0.0, 0.81], "volume_change_per_unit_strain": 0.13, "band_gap_eV": [5.257, 5.28, 5.249], "rise_of_the_valence_top_beyond_its_mean_slope_meV": [35, 0, 14], "charge_-1": {"direction": ["[1 0 0]", null, "[1 1 0]"], "change_in_formation_energy_meV": [-41, 0, -40], "mean_distance_from_an_empty_site_of_La_to_its_neighbours_Å": [2.899, 2.903, 2.908], "mean_distance_from_an_empty_site_of_O_to_its_neighbours_Å": [2.604, 2.605, 2.607]}, "charge_-2": {"direction": ["[1 0 0]", null, "[1 1 0]"], "change_in_formation_energy_meV": [-77, 0, -61], "mean_distance_from_an_empty_site_of_La_to_its_neighbours_Å": [2.925, 2.928, 2.932], "mean_distance_from_an_empty_site_of_O_to_its_neighbours_Å": [2.477, 2.476, 2.48]}, "charge_-3": {"direction": ["[1 1 0]", null, "[0 1 0]"], "change_in_formation_energy_meV": [-100, 0, -122], "mean_distance_from_an_empty_site_of_La_to_its_neighbours_Å": [2.864, 2.86, 2.877], "mean_distance_from_an_empty_site_of_O_to_its_neighbours_Å": [2.758, 2.757, 2.765]}, "(-1/-2)_above_the_valence_band_eV": [4.385, 4.42, 4.4], "(-2/-3)_between_different_centres_above_the_valence_band_eV": [4.965, 4.988, 4.927]}}, "run_times": ["HSE06 relaxation and search for lower states of the perfect supercell, in the DFT code (120 atoms): 48 s on one H200.", "HSE06 relaxation and search for lower states, in the DFT code, 2 runs (118 atoms): 29 to 31 s each on one H200.", "HSE06 relaxations and searches for lower states under strain of the perfect supercell, in the DFT code, 5 runs (120 atoms): 47 to 87 s each on one H200.", "HSE06 relaxations and searches for lower states under strain, in the DFT code, 2 runs (118 atoms): 173 to 202 s each on one H100.", "HSE06 relaxation and search for lower states, in the DFT code (118 atoms): 38 s on one H100.", "HSE06 relaxations and searches for lower states under strain, in the DFT code (118 atoms): 195 s on one H200.", "DD-r²SCAN relaxation and search for lower states of the perfect supercell, in the DFT code (120 atoms): 39 s on one H200.", "DD-r²SCAN relaxation and search for lower states, in the DFT code, 2 runs (118 atoms): 46 to 52 s each on one H100.", "DD-r²SCAN relaxation and search for lower states, in the DFT code (118 atoms): 50 s on one H200.", "r²SCAN relaxation and search for lower states of the perfect supercell, in the DFT code (120 atoms): 177 s on 8 vCPUs (AMD EPYC).", "r²SCAN relaxation and search for lower states, in the DFT code, 3 runs (118 atoms): 218 to 778 s each on 8 vCPUs (AMD EPYC, Intel Xeon)."]}